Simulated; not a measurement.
{"formula": "Y2Pt4AlSn3", "space_group": "P-4m2", "property": "Bader charges", "method": {"name": "r²SCAN, with Bader's analysis of the density", "program": "our DFT code", "known_error": "In our tests on over 100 crystals, our DFT code's and VASP's mean charges of an element differed by 0.01 e in the median, and by about 0.3 e at most, in perchlorates, where our DFT code's match a calculation with all the electrons."}, "notes": ["Sites are numbered by element in the order of the structure's list, and are given only where an element's atoms differ by 0.05 e or more.", "A Bader charge is not an oxidation state: in a salt it's usually smaller, and in an alloy it also counts how the atoms share the space.", "Our own script averages the atoms' charges, and gives any maximum of the density on a bond between two like atoms of a non-metal or metalloid to those atoms.", "Electrons between the atoms, as in an electride, count as an atom's unless the density has a maximum there.", "The values leave out spin–orbit coupling."], "structure": {"cell": {"a": 4.371, "c": 10.916}, "sites": [["Y", "2g", 0, 0.5, 0.2519], ["Pt", "1a", 0, 0, 0], ["Pt", "1b", 0.5, 0.5, 0], ["Pt", "2g", 0, 0.5, 0.6292], ["Al", "1c", 0.5, 0.5, 0.5], ["Sn", "1d", 0, 0, 0.5], ["Sn", "2g", 0, 0.5, 0.8639]], "relaxed_in": "r²SCAN", "starting_structure": "a guess, made by putting other elements into a known structure and scaling its cell"}, "values": {"mean_charges_e": {"Y": 1.8, "Pt": -1.7, "Al": 1.79, "Sn": 0.46}, "charges_of_unlike_sites_e": {"Pt1": -1.06, "Pt2": -1.06, "Pt3": -2.33, "Sn1": 0.5, "Sn2": 0.44}, "mean_basin_volumes_Å3": {"Y": 16.9, "Pt": 27.1, "Al": 8.1, "Sn": 19.4}}, "ground_state": {"method": "r²SCAN", "program": "our DFT code", "energy_above_hull_meV_per_atom": 139, "magnetic_order": "none"}, "run_times": {"this_property": ["Our DFT code, r²SCAN single point with Bader charges (10 atoms, 432 k-points): 38 s on 4 vCPUs (AMD EPYC)."]}}